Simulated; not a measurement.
{"film": "amorphous In–Zn oxide (In:Zn = 1:1)", "defect": "one Cl in place of an O", "series": "Cl atoms in place of O in amorphous In–Zn oxide (In:Zn = 1:1), from site to site", "method": "Plane-wave PAW DFT in our DFT code, at the one k-point (¼, ¼, ¼) and at the film's own fixed lattice. r²SCAN found the structures, with the middle of a smooth cutoff at 330 eV in the searches and then at 540 eV. HSE06, DD-PBE0 and HISS are single points at those structures, at 510 eV. DD-PBE0 has 1/ε∞ = 0.248 of exact exchange, by the film's calculated ε∞, and HISS is a double range-separated hybrid. An even number of electrons was relaxed without spin, and then tested for a lower magnetic state in r²SCAN, but not in the hybrids. \"HSE06, relaxed\" is no single point, but has each structure converged again in HSE06. At each charge DFT relaxed starting structures about the site. Where a first round of those gave a form of the wanted sort, with an even number of electrons, a learned potential proposed more. The lowest form of that sort was taken, which needn't be the lowest in the cell. Where hops were searched, it then settled, step by step, into any lower minimum that it reaches with its charge kept, either over less than 0.2 eV or, if that minimum is no hop away, by a way no higher than its lowest hop. The film wasn't annealed about it. At +1 it's the ion Cl⁻ at the chosen O's site, or within 2.5 Å of it. At −1, r²SCAN searched for a form that traps two further electrons on metals, of which one lies within 4.2 Å of that site or of the ion. Where there is none, or the level (+1/−1) lies over the conduction edge, it's a shallow donor as far as this search shows, and any such trap is at most metastable. Its starts had the ion at or beside its site, so that form and level are for an ion that has had no time to diffuse away. Parting into a neutral vacancy and a distant ion is often lower, and is estimated apart, where both were calculated. That adds the vacancy's formation energy to that of the added ion that is its cell's lowest in r²SCAN, with no interaction or barrier. Charge 0 wasn't searched, since all three traps of one electron that we tested gave it to the band in a larger cell. A hop moves the defect by over 1.5 Å, or changes which anions are bonded to each other. It keeps its charge all the way, and in r²SCAN has a barrier back of at least 0.15 eV. Ways on which the charge leaves for a band weren't aimed at, and don't count. A move of under 2.5 Å counts only if the ion both loses a metal and gains one. Changing places with an O was hardly searched. A hop may only cross the void that it's in, and leaving that can take several times as much, so the lowest doesn't show how mobile it is. Its hops were aimed at places between the film's atoms. Most leave its own site vacant, though an O may move in. Those by way of a second vacancy, which may be far lower, weren't searched. A hop's barrier is r²SCAN's highest saddle over the start, with no zero-point energy or correction for images. Where it has several, those within 0.1 eV of that one were tested too, and some lower ones, as where its prefactor is large. Its rate adds the waiting time over any of them that lengthens the wait by a quarter or more in some method. An untested one may still be the slowest. A rate is along that one way, and counts no time in any minimum but the start. A hop's end may fall further. A single hop may be undone, so these aren't the activation energies of diffusion. Climbing-image nudged elastic bands (NEBs) ran towards the likeliest neighbouring minima. A saddle was sought at each hump, and any that converged was relaxed down both sides, until saddles, or NEBs with no hump, joined the two ends, or a few rounds had run. The lowest hops found are given, with each sort of end in turn. Rates are from harmonic transition-state theory with quantum modes and no thermal expansion, times Skodje and Truhlar's tunnelling factor for a parabolic barrier. A prefactor is one saddle's rate divided by exp(−barrier/kT), so it includes the zero-point energy, which the barrier leaves out. Every method's rate has r²SCAN's prefactor, in which any other mode within 15 cm⁻¹ of zero counts as 15. The modes are the whole cell's, at the lower cutoff. Structures and charges are r²SCAN's. A way that was still unjoined after a few rounds of NEBs was dropped, unless those put it under every joined hop, in which case more were run. In, Ga and Zn count as bonded to O, F or N within 2.65, 2.35 and 2.5 Å, and to Cl within 0.35 more. Two anions are bonded within 2.1 Å, or 2.3 with Cl. A metal's count of O leaves out an added O₂. Its bond to O is broken or made if it passes that length by 0.15 Å on both sides.", "film's_making": "The film is modelled by 7 cubic, periodic and stoichiometric cells of 162 atoms, with no surface and no hydrogen of their own. A learned potential cooled each from a melt, at 10 K/ps from 1,900 to 700 K, at no pressure. 5 more of this film's cells were dropped for beginning to crystallise. r²SCAN relaxed the cells to zero pressure, though a cube keeps a shear stress of about 1 GPa, and aged them: it put a vacancy (neutral, and +2) or a proton at each O, or a hydride beside each metal atom, relaxed, undid that and relaxed again, and kept any form that was over 0.04 eV lower with no O–O or metal–metal bond. A wider search can still find lower ones. A sputtered or ALD film isn't made so, and its structure may differ.", "known_errors": "At 14 sites of seven such defects in two compositions, r²SCAN's search was repeated with about twice the starts and paths. Two, of F and Cl in an O's place, found lower starts and hadn't ended. Of the others' 14 lowest barriers, eight stayed within 0.05 eV, and six fell, by 3 to 23%, so a lower hop is often missed. Converged again in cells four times as large, in r²SCAN at the lower cutoff, 13 barriers moved by 0.06 eV (root mean square; 4% of their mean), and one of them by about 20%. Another, which moves 26 atoms, didn't converge there. At the same structures, 94 r²SCAN barriers, none of them O₂'s, differed in VASP by 0.05 eV (root mean square; 4% of their mean), and the oxide ion's by 9%. Against the RPA at the same structures, 131 barriers of F, Cl, N₂ and the oxide ion differed by 8% in r²SCAN, 4% in HSE06, 5% in DD-PBE0 and 14% in HISS (root mean squares, over their mean of 1.3 eV). These defects' prefactors weren't tested, and nor was the harmonic approximation.", "lab_check": "We know of no measured barrier or rate that is surely this defect's, so these values are unchecked.", "cell": {"atoms": "In36 Zn36 O90", "side_Å": 12.81, "film's_density_g/cm³": 6.32}, "site": "cell 7, site 131 (In3Zn), an O that was chosen at random, apart from its cell's others", "charges": [{"charge": "+1", "start": {"it_is": "a chloride ion", "its_anions": [{"atom": "Cl", "its_metals_(and_how_many_O_each_has)": "Zn at 2.32 Å (3 O), In at 2.67 Å (5 O), In at 2.87 Å (5 O), In at 2.95 Å (5 O)", "Bader_charge_e": -0.67}]}, "search": "18 relaxations at neighbouring places, 13 NEBs and 6 saddles, some of which may be the same", "hops": [{"hop": "Cl moves to another place", "its_move_Å": 2.6, "its_metals": {"kept": "In", "lost": "In2Zn", "gained": "In2Zn"}, "from_its_site_at_the_start_and_the_end_Å": [0.7, 2.8], "an_O_ends_within_1_Å_of_where_it_was": false, "saddles_on_the_way": 2, "film's_change": {"furthest_move": "Cl by 2.60 Å", "move_over_0.5_Å": "1 Cl, 2 O and 1 In", "bonds_broken": "3 In–O and 1 Zn–O", "bonds_made": "1 In–O and 2 Zn–O"}, "saddle": {"its_unstable_mode_moves_most": "Cl", "its_anions": [{"atom": "Cl", "its_metals_(and_how_many_O_each_has)": "In at 2.53 Å (5 O), In at 2.59 Å (4 O), In at 2.89 Å (5 O)", "Bader_charge_e": -0.69}], "atoms_within_3.5_Å_of_the_moving_Cl_xyz": "Cl 0.00 0.00 0.00; In -1.89 -1.35 -1.01; In 1.38 2.19 -0.17; O -0.57 2.55 -0.71; O -0.54 -2.77 0.02; Zn 1.29 -2.50 -0.54; In -1.01 -1.83 1.99; O 2.67 -1.26 0.03; O 2.07 1.41 1.69; O 0.79 -0.98 2.76; Zn 2.47 -0.50 1.74; O -2.84 -1.31 0.95; Zn -1.87 2.73 0.72; O -0.87 -1.31 -3.01", "imaginary_wavenumber_cm⁻¹": 92}, "end": {"it_is": "a chloride ion", "its_anions": [{"atom": "Cl", "its_metals_(and_how_many_O_each_has)": "In at 2.55 Å (4 O), In at 2.56 Å (4 O), Zn at 2.58 Å (4 O), In at 2.67 Å (5 O)", "Bader_charge_e": -0.66}]}, "end_over_the_start_eV": {"r²SCAN": 2.06, "HSE06": 2.13, "DD-PBE0": 2.13, "HISS": 2.36, "HSE06, relaxed": 2.13}, "barrier_eV": {"r²SCAN": 2.46, "HSE06": 2.53, "DD-PBE0": 2.53, "HISS": 2.74, "HSE06, relaxed": 2.53}, "barrier's_range_across_methods": {"eV": 0.28, "percent_of_their_mean": 11}, "zero-point_change_eV": -0.05, "rates": {"100 °C": {"prefactor_THz": 120.0, "log10_of_the_rate_per_second": {"r²SCAN": -19.2, "HSE06": -20.1, "DD-PBE0": -20.2, "HISS": -22.9, "HSE06, relaxed": -20.1}, "range_in_decades": 3.7}, "250 °C": {"prefactor_THz": 100.0, "log10_of_the_rate_per_second": {"r²SCAN": -9.7, "HSE06": -10.4, "DD-PBE0": -10.4, "HISS": -12.4, "HSE06, relaxed": -10.4}, "range_in_decades": 2.7}, "400 °C": {"prefactor_THz": 96.0, "log10_of_the_rate_per_second": {"r²SCAN": -4.4, "HSE06": -5.0, "DD-PBE0": -5.0, "HISS": -6.5, "HSE06, relaxed": -5.0}, "range_in_decades": 2.1}}}], "barriers_of_the_other_hops_that_were_found,_in_r²SCAN_at_the_lower_cutoff_eV": [3.36]}], "note_on_the_runs": "A run of rough relaxations has up to four, with the time of all and the steps of the longest.", "run_times": ["rough r²SCAN relaxations of a search, in our DFT code, 5 runs (162 atoms): 570 to 1,697 s each on 4 vCPUs (AMD EPYC, Intel Xeon).", "rough r²SCAN bands, with their saddles and descents, in our DFT code, 13 runs (162 atoms): 424 to 2,043 s each on 4 vCPUs (AMD EPYC, Intel Xeon).", "r²SCAN saddle search and single point, in our DFT code (162 atoms): 261 s on 8 vCPUs (Intel Xeon).", "single points in HSE06, DD-PBE0, HISS, with the search for lower states, in our DFT code, 2 runs (162 atoms): 1,991 to 2,067 s each on 16 vCPUs (Intel Xeon).", "HSE06 saddle search and single point, in our DFT code (162 atoms): 1,514 s on 16 vCPUs (Intel Xeon).", "r²SCAN relaxation and single point, in our DFT code (162 atoms): 512 s on 8 vCPUs (Intel Xeon).", "HSE06 relaxation and single point, in our DFT code (162 atoms): 1,320 s on 16 vCPUs (Intel Xeon).", "the whole cell's rough r²SCAN force constants, by finite differences, in our DFT code, 2 runs (162 atoms): 175 to 213 s each on one H100."]}